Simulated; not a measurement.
{"formula": "Na4Sr2GeP4", "space_group": "Cc", "property": "Bader charges", "method": {"name": "r²SCAN+rVV10, with Bader's analysis of the density", "program": "our DFT code", "known_error": "In our tests on over 100 crystals, our DFT code's and VASP's mean charges of an element differed by 0.01 e in the median, and by about 0.3 e at most, in perchlorates, where our DFT code's match a calculation with all the electrons."}, "notes": ["Sites are numbered by element in the order of the structure's list, and are given only where an element's atoms differ by 0.05 e or more.", "A Bader charge is not an oxidation state: in a salt it's usually smaller, and in an alloy it also counts how the atoms share the space.", "Our own script averages the atoms' charges, and gives any maximum of the density on a bond between two like atoms of a non-metal or metalloid to those atoms."], "caution": "The crystal's structure or ground state is in some doubt; see the notes after the results.", "values": {"mean_charges_e": {"Na": 0.82, "Sr": 1.4, "Ge": 0.56, "P": -1.66}, "charges_of_unlike_sites_e": {"P1": -1.63, "P2": -1.69, "P3": -1.63, "P4": -1.68}, "mean_basin_volumes_Å3": {"Na": 10.9, "Sr": 19.6, "Ge": 16.2, "P": 42.6}}, "structure": {"cell": {"a": 9.296, "b": 16.093, "c": 7.266, "beta": 90.8}, "sites": [["Na", "4a", 0, 0.0709, 0], ["Na", "4a", 0.0849, 0.4235, 0.5362], ["Na", "4a", 0.0866, 0.2353, 0.6991], ["Na", "4a", 0.301, 0.3544, 0.0238], ["Sr", "4a", 0.0056, 0.2604, 0.1966], ["Sr", "4a", 0.2892, 0.0252, 0.6933], ["Ge", "4a", 0.3004, 0.1676, 0.312], ["P", "4a", 0.006, 0.4054, 0.9198], ["P", "4a", 0.0837, 0.0968, 0.4041], ["P", "4a", 0.2908, 0.3056, 0.4118], ["P", "4a", 0.2931, 0.1629, 0.9843]], "relaxed_in": "r²SCAN+rVV10", "starting_structure": "a guess, made by putting other elements into another crystal's structure, and relaxing or resizing it with learned potentials"}, "ground_state": {"method": "r²SCAN+rVV10", "program": "our DFT code", "energy_above_hull_meV_per_atom": 0, "magnetic_order": "none"}, "notes_on_the_results": {"notes": ["The remaining notes are on the crystal's structure and ground state.", "At its size, the gap in r²SCAN+rVV10 is typically 20 to 40% too narrow, by our tests, and can be under half the real one."]}, "run_times": {"this_property": ["Our DFT code, r²SCAN+rVV10 single point with Bader charges (22 atoms, 80 k-points): 34 s on 16 vCPUs (Intel Xeon)."]}}